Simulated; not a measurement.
{"material": "Pnnm RuAs₂(010) on Pnma YCrO₃(110)", "family": "junctions of semiconductors and insulators", "design": {"substrate": "YCrO3", "film": "RuAs2", "fit": 1}, "method": "One abrupt interface between two stoichiometric slabs in vacuum, at 0 K, with the film strained to the substrate. Indices are on the axes of each space group's standard setting. Each crystal was relaxed beforehand in r²SCAN+rVV10 in VASP. The learned potential PET-MAD ranked its faces and endings, and with D3 chose the arrangement, and but for magnetic metals and some other magnets set the film's thinning and inner displacements and each slab's far face, which DFT holds as they are. r²SCAN+rVV10 in our DFT code (PAW, 480 eV, dipole correction) relaxed up to 6 Å on each side of the interface, and the same atoms of each slab alone, for up to three pairs of endings. The values are those of the pair with the highest work of separation less the cost of its two cuts, which is the potential's less what the bare slabs gain in DFT. Band edges are those of the unstrained bulk crystals in HSE06, plus any spin–orbit shift from r²SCAN in VASP, lined up by the atoms' potentials in each slab's middle, and followed to the interface along any field there.", "check_against_measurements": {"summary": "The valence offsets were compared with published measurements on 103 pairs, whatever face was measured, and the conduction offsets on 40, many of them derived from measured gaps. They were 0.91 and 0.93 eV off (root mean square). Half of the valence offsets were within 0.38 eV, but 19 missed by over 1 eV, and the worst by 3.9 eV. Sorted afterwards, those with a face that is said to be made neutral by a partly filled plane, or with a warning of a field, did no better than predicting no change, and those with a gap of over 6 eV were about 1.2 eV off. The work and the dipole are unchecked. About a fifth of the library was added after this comparison: most of its magnets, ordered alloys and semimetals, every crystal of over 24 atoms, and those with Pr, Nd or a noble gas.", "properties": {"valence offset": {"bar": "missed, with a mean error in a change of 0.92 eV, against a bar of 0.35 and 1.76 for predicting no change", "least_change_taken_as_resolved": "0.95 eV"}, "conduction offset": {"bar": "missed, with a mean error in a change of 0.70 eV, against a bar of 0.35 and 1.42 for predicting no change", "least_change_taken_as_resolved": "0.95 eV"}}}, "warnings": ["HSE06 can miss a magnet's gap by over 1 eV. It makes those of iron(III)'s and chromium(III)'s oxides too wide, and those of manganese(II)'s compounds too narrow.", "Nothing tests how far the two crystals would react in time, or whether this interface could be grown. Other faces, endings or oxygen contents can give very different values."], "caution": "Some of these results are doubtful; see the notes after them.", "substrate": {"formula": "YCrO3", "space_group": "Pnma", "lattice_lengths_A": [5.527, 7.524, 5.227], "face": "(110)", "cells_in_the_ending": 1, "outer_planes_before_relaxing": "O₂, YO at 0.5 Å, Cr₂ at 1.3 Å, YO at 2.0 Å (the cut goes through a plane of YO₃, and leaves it partly filled, with O₂)", "on_the_relaxed_bare_face": "each element's outermost atom lies at a depth of 0.0 Å for O, 0.5 Å for Y and 1.3 Å for Cr", "space_group_note": "The group is that without the spins. The cell was relaxed in a magnetic order of lower symmetry.", "hse06_gap_eV": 4.43, "r2scan_rvv10_gap_without_spin_orbit_coupling_eV": 2.53, "spin_orbit_coupling_included": false, "bare_ionisation_energy_eV": 6.74, "bare_electron_affinity_eV": 2.31}, "film": {"formula": "RuAs2", "space_group": "Pnnm", "lattice_lengths_A": [5.427, 6.193, 2.992], "face": "(010)", "cells_in_the_ending": 1, "outer_planes_before_relaxing": "As, Ru at 0.8 Å, As at 1.7 Å", "on_the_relaxed_bare_face": "each element's outermost atom lies at a depth of 0.0 Å for As and 1.0 Å for Ru", "note": "The lattice lengths are the unstrained crystal's, and the bare levels the strained film's.", "hse06_gap_eV": 1.0, "r2scan_rvv10_gap_without_spin_orbit_coupling_eV": 0.62, "spin_orbit_coupling_included": true, "bare_ionisation_energy_eV": 5.88, "bare_electron_affinity_eV": 4.89}, "fit": "3 cells of RuAs₂(010) on 1 of YCrO₃(110), with [100] along [001], in 48.8 Å² and 162 atoms; the film is strained by +4.0% and −3.7% in the plane and +0.6% along its normal", "values": {"valence_offset_eV": 1.49, "conduction_offset_eV": -1.95, "work_of_separation_J_per_m2": 1.57, "shortest_distance_across_A": 1.82, "interface_dipole_eV": 0.63, "alignment": "straddling (type I), with the lower conduction edge in RuAs₂ and the higher valence edge in RuAs₂"}, "standard_errors": {}, "definitions": {"valence_offset_eV": "The film's valence edge less the substrate's.", "conduction_offset_eV": "The film's conduction edge less the substrate's.", "work_of_separation_J_per_m2": "The energy to part the interface into two relaxed slabs, with the film still strained.", "shortest_distance_across_A": "The shortest distance between an atom of the substrate and one of the film.", "interface_dipole_eV": "How far joining raises the film's levels against the substrate's, from where a common vacuum level puts them."}, "search": ["the learned potential PET-MAD, with D3's dispersion, relaxed 32 placings of 2 pairs of endings, and has a work of separation of 1.42 J/m² for this one", "YCrO₃ ends, before relaxing and in one cell of its face, in O₂, YO at 0.5 Å, Cr₂ at 1.3 Å, YO at 2.0 Å (the cut goes through a plane of YO₃, and leaves it partly filled, with O₂)", "RuAs₂ ends, before relaxing and in one cell of its face, in As, Ru at 0.8 Å, As at 1.7 Å", "the potential has no spin, and was given Ga in place of Cr"], "other_endings": ["in the same DFT with YCrO₃ ending in Y, O₂ at 0.4 Å, O at 0.8 Å, Cr₂ at 1.4 Å (the cut goes through a plane of YO₄, and leaves it partly filled, with O₂), which ranks 0.45 J/m² behind: valence offset +1.52 eV, conduction offset −1.91 eV, dipole +2.26 eV and work of separation 1.13 J/m², with a bare ionisation energy of 5.14 eV for YCrO₃ and As–O nearest across (its joined cell's furthest atom, of O, moved 1.89 Å; less sure, for states deep in a bare slab's gap and a rearranged joined cell)"], "bonding": "shortest distance across 1.82 Å (As–O, the film's atom first); contacts within 1.17 times their covalent radii and 0.7 Å of both atoms' shortest: As–O 2.0 per nm² at 1.82 Å, Ru–O 4.1 per nm² at 2.27–2.32 Å, As–Cr 4.1 per nm² at 2.70–2.76 Å, As–Y 4.1 per nm² at 3.06–3.41 Å", "magnetism": ["bulk YCrO₃ is antiferromagnetic, with 2.8 µB on Cr, which came lowest from 4 collinear starts in VASP's r²SCAN before it was relaxed, by 7 meV for each magnetic atom; longer and non-collinear orders weren't tried, and the real crystal's may differ", "in our DFT code's spheres, which differ from VASP's, its magnetic atoms nearest the interface have 2.2 to 2.3 µB on Cr, against 2.2 µB on Cr at the bare face; inside the slab they have 2.3 µB on Cr", "YCrO₃'s cells are counted as magnetic ones, and its slab's moments needn't cancel", "YCrO₃'s edges leave out spin–orbit coupling", "with spins started as in the bulk, the joined cell has 6.0 µB, and its parts 6.0"], "moments_of_the_structures_atoms_bohr_magnetons": [0.04, 0.04, 0.01, 0.05, 2.1, 2.14, 0.04, 0.0, 0.0, -0.01, -0.01, 0.01, 0.0, 0.01, -2.28, -2.29, -0.0, -0.0, -0.01, -0.0, -0.01, 0.0, 0.0, 0.01, 2.32, 2.34, 0.0, 0.0, 0.0, 0.0, 0.0, -0.0, 0.0, -0.0, -2.33, -2.33, -0.0, -0.0, 0.0, 0.0, -0.0, -0.0, -0.0, 0.0, 2.33, 2.33, 0.0, 0.0, 0.0, -0.0, 0.0, -0.0, -0.0, -0.0, -2.33, -2.33, 0.0, 0.0, -0.0, -0.0, -0.0, 0.0, -0.0, 0.0, 2.32, 2.34, 0.0, 0.0, -0.0, -0.01, -0.0, -0.0, 0.0, 0.0, -2.27, -2.31, 0.01, 0.0, 0.01, -0.0, -0.01, 0.01, 0.0, 0.02, 2.25, 2.31, 0.03, 0.01, 0.02, 0.01, -0.0, -0.0, -0.0, -0.0, -0.0, -0.0, -0.0, -0.0, -0.0, -0.0, 0.0, -0.0, -0.0, -0.0, -0.0, -0.0, -0.0, -0.0, -0.0, -0.0, 0.0, -0.01, -0.0, -0.02, -0.0, -0.0, -0.0, -0.0, 0.0, -0.0, -0.0, 0.0, -0.0, -0.0, -0.0, -0.0, 0.0, 0.0, -0.0, -0.0, -0.0, -0.0, 0.0, 0.0, 0.0, 0.0, 0.01, 0.0, -0.0, -0.0, -0.0, -0.0, -0.0, -0.0, -0.0, 0.0, -0.0, 0.0, -0.0, -0.0, 0.0, -0.0, 0.0, -0.0, -0.0, -0.0, 0.0, -0.01, 0.0, -0.0, 0.02, -0.03], "structure": {"cell_A": [[5.227, 0.0, 0.0], [0.0, 9.336, 0.0], [0.0, 0.0, 60.48]], "symbols": "O O Y O Cr Cr O Y O O O O Y O Cr Cr O Y O O O O Y O Cr Cr O Y O O O O Y O Cr Cr O Y O O O O Y O Cr Cr O Y O O O O Y O Cr Cr O Y O O O O Y O Cr Cr O Y O O O O Y O Cr Cr O Y O O O O Y O Cr Cr O Y O O As Ru As As Ru As As Ru As As Ru As As Ru As As Ru As As Ru As As Ru As As Ru As As Ru As As Ru As As Ru As As Ru As As Ru As As Ru As As Ru As As Ru As As Ru As As Ru As As Ru As As Ru As As Ru As As Ru As As Ru As", "substrate_atoms": 90, "positions_from_the_learned_potential_A": [[2.08, 7.22, 7.89], [4.45, 8.88, 8.29], [0.06, 6.87, 8.36], [4.15, 4.81, 8.42], [0.11, 3.84, 9.36], [2.82, 8.34, 9.1], [1.43, 2.61, 9.56], [0.03, 0.77, 9.93], [0.78, 5.46, 10.11], [3.72, 7.09, 10.31], [1.07, 8.14, 10.31], [3.08, 0.52, 10.35], [2.9, 5.06, 10.39], [4.17, 3.05, 10.67], [2.53, 2.13, 11.29], [0.09, 6.8, 11.39], [0.97, 1.17, 11.99], [2.53, 8.55, 12.16], [2.04, 3.78, 12.2], [4.24, 5.43, 12.43], [1.61, 6.51, 12.56], [4.68, 8.2, 12.63], [5.11, 3.38, 12.77], [3.6, 1.46, 12.92], [0.0, 0.48, 13.57], [2.61, 5.15, 13.57], [1.61, 8.84, 14.22], [0.1, 6.89, 14.38], [0.56, 2.11, 14.53], [3.62, 3.83, 14.68], [1.01, 4.83, 14.7], [3.17, 6.55, 14.85], [2.71, 1.77, 14.99], [4.22, 9.16, 15.16], [2.61, 8.18, 15.8], [0.0, 3.51, 15.8], [1.01, 7.2, 16.44], [2.52, 5.25, 16.61], [2.06, 0.48, 16.76], [4.22, 2.2, 16.9], [1.61, 3.19, 16.93], [4.67, 4.91, 17.07], [5.13, 0.14, 17.22], [3.62, 7.52, 17.39], [0.0, 6.54, 18.03], [2.61, 1.88, 18.03], [1.61, 5.57, 18.67], [0.1, 3.62, 18.84], [0.56, 8.18, 18.98], [3.62, 0.56, 19.13], [1.01, 1.56, 19.15], [3.17, 3.28, 19.3], [2.71, 7.84, 19.45], [4.22, 5.89, 19.61], [2.61, 4.91, 20.26], [0.0, 0.24, 20.26], [1.01, 3.93, 20.9], [2.52, 1.98, 21.06], [2.06, 6.54, 21.21], [4.22, 8.26, 21.36], [1.61, 9.26, 21.38], [4.67, 1.64, 21.53], [5.13, 6.2, 21.67], [3.62, 4.25, 21.84], [0.01, 3.27, 22.47], [2.61, 7.95, 22.5], [1.62, 2.29, 23.13], [0.1, 0.38, 23.32], [0.55, 4.91, 23.43], [3.62, 6.6, 23.56], [1.01, 7.67, 23.65], [3.16, 9.32, 23.83], [2.71, 4.55, 23.84], [4.26, 2.62, 24.07], [2.66, 1.65, 24.73], [5.18, 6.33, 24.67], [1.03, 0.71, 25.49], [2.41, 8.1, 25.67], [2.07, 3.27, 25.63], [4.19, 4.91, 25.78], [1.54, 6.04, 25.78], [4.58, 7.7, 25.96], [5.17, 2.93, 26.17], [3.73, 1.12, 26.29], [5.04, 9.3, 26.9], [2.55, 4.69, 26.84], [1.17, 8.34, 27.75], [0.18, 6.32, 27.71], [0.98, 4.28, 27.84], [3.19, 6.24, 27.8], [0.68, 1.61, 52.59], [4.21, 3.16, 51.65], [2.46, 1.6, 50.9], [5.05, 3.16, 49.46], [1.54, 1.6, 48.62], [3.24, 3.16, 47.78], [0.65, 1.61, 46.35], [4.15, 3.16, 45.51], [2.43, 1.6, 44.67], [5.04, 3.15, 43.24], [1.54, 1.6, 42.4], [3.25, 3.17, 41.56], [0.65, 1.61, 40.12], [4.15, 3.16, 39.28], [2.43, 1.6, 38.44], [5.04, 3.15, 37.01], [1.54, 1.6, 36.17], [3.25, 3.17, 35.33], [0.63, 1.61, 33.92], [4.15, 3.14, 33.08], [2.43, 1.61, 32.26], [5.05, 3.07, 30.81], [1.64, 1.6, 30.04], [3.37, 3.06, 29.06], [0.68, 4.72, 52.59], [4.21, 6.27, 51.65], [2.46, 4.71, 50.9], [5.05, 6.27, 49.46], [1.54, 4.72, 48.62], [3.24, 6.27, 47.78], [0.65, 4.72, 46.35], [4.15, 6.27, 45.51], [2.43, 4.71, 44.67], [5.04, 6.26, 43.24], [1.54, 4.71, 42.4], [3.25, 6.28, 41.56], [0.65, 4.72, 40.12], [4.15, 6.27, 39.28], [2.43, 4.71, 38.44], [5.04, 6.26, 37.01], [1.54, 4.71, 36.17], [3.25, 6.28, 35.33], [0.62, 4.72, 33.9], [4.15, 6.28, 33.02], [2.41, 4.65, 32.22], [0.03, 6.29, 30.74], [1.57, 4.4, 29.99], [2.99, 6.27, 29.63], [0.68, 7.83, 52.59], [4.21, 0.04, 51.65], [2.46, 7.83, 50.9], [5.05, 0.05, 49.46], [1.54, 7.83, 48.62], [3.24, 0.05, 47.78], [0.65, 7.83, 46.35], [4.15, 0.04, 45.51], [2.43, 7.82, 44.67], [5.04, 0.04, 43.24], [1.54, 7.82, 42.4], [3.25, 0.05, 41.56], [0.65, 7.83, 40.12], [4.15, 0.04, 39.28], [2.43, 7.82, 38.44], [5.04, 0.04, 37.01], [1.54, 7.82, 36.17], [3.25, 0.05, 35.33], [0.63, 7.83, 33.9], [4.16, 0.06, 33.09], [2.42, 7.89, 32.21], [5.09, 0.15, 30.86], [1.6, 8.16, 29.96], [3.44, 0.17, 29.15]], "relaxed_positions_A": [[2.08, 7.22, 7.89], [4.45, 8.88, 8.29], [0.06, 6.87, 8.36], [4.15, 4.81, 8.42], [0.11, 3.84, 9.36], [2.82, 8.34, 9.1], [1.43, 2.61, 9.56], [0.03, 0.77, 9.93], [0.78, 5.46, 10.11], [3.72, 7.09, 10.31], [1.07, 8.14, 10.31], [3.08, 0.52, 10.35], [2.9, 5.06, 10.39], [4.17, 3.05, 10.67], [2.53, 2.13, 11.29], [0.09, 6.8, 11.39], [0.97, 1.17, 11.99], [2.53, 8.55, 12.16], [2.04, 3.78, 12.2], [4.24, 5.43, 12.43], [1.61, 6.51, 12.56], [4.68, 8.2, 12.63], [5.11, 3.38, 12.77], [3.6, 1.46, 12.92], [0.0, 0.48, 13.57], [2.61, 5.15, 13.57], [1.61, 8.84, 14.22], [0.1, 6.89, 14.38], [0.56, 2.11, 14.53], [3.62, 3.83, 14.68], [1.01, 4.83, 14.7], [3.17, 6.55, 14.85], [2.71, 1.77, 14.99], [4.22, 9.16, 15.16], [2.61, 8.18, 15.8], [0.0, 3.51, 15.8], [1.01, 7.2, 16.44], [2.52, 5.25, 16.61], [2.06, 0.48, 16.76], [4.22, 2.2, 16.9], [1.61, 3.19, 16.93], [4.67, 4.91, 17.07], [5.13, 0.14, 17.22], [3.62, 7.52, 17.39], [0.0, 6.54, 18.03], [2.61, 1.88, 18.03], [1.61, 5.57, 18.67], [0.1, 3.62, 18.84], [0.56, 8.18, 18.98], [3.62, 0.56, 19.13], [1.01, 1.56, 19.15], [3.17, 3.28, 19.3], [2.71, 7.84, 19.45], [4.22, 5.89, 19.61], [2.61, 4.91, 20.26], [0.0, 0.24, 20.26], [1.01, 3.93, 20.9], [2.52, 1.98, 21.06], [2.06, 6.54, 21.21], [4.22, 8.26, 21.36], [1.61, 9.26, 21.38], [4.67, 1.64, 21.53], [5.13, 6.2, 21.67], [3.62, 4.25, 21.84], [0.0, 3.27, 22.47], [2.62, 7.94, 22.51], [1.59, 2.28, 23.13], [0.09, 0.36, 23.32], [0.55, 4.91, 23.43], [3.64, 6.61, 23.54], [1.01, 7.65, 23.64], [3.16, 9.31, 23.82], [2.71, 4.57, 23.86], [4.23, 2.62, 24.04], [2.64, 1.65, 24.72], [5.2, 6.31, 24.67], [1.02, 0.69, 25.48], [2.42, 8.09, 25.68], [2.06, 3.27, 25.61], [4.22, 4.94, 25.74], [1.6, 5.98, 25.76], [4.61, 7.73, 25.95], [5.16, 2.96, 26.09], [3.72, 1.13, 26.23], [5.04, 9.3, 26.89], [2.58, 4.65, 26.86], [1.22, 8.27, 27.69], [0.2, 6.31, 27.67], [0.95, 4.26, 27.81], [3.21, 6.24, 27.78], [0.69, 1.6, 52.56], [4.22, 3.16, 51.61], [2.47, 1.6, 50.87], [5.06, 3.16, 49.43], [1.55, 1.6, 48.58], [3.25, 3.16, 47.74], [0.65, 1.6, 46.31], [4.16, 3.15, 45.48], [2.44, 1.6, 44.63], [5.05, 3.15, 43.2], [1.54, 1.6, 42.36], [3.26, 3.17, 41.52], [0.65, 1.6, 40.09], [4.16, 3.15, 39.25], [2.44, 1.6, 38.41], [5.05, 3.15, 36.97], [1.54, 1.6, 36.13], [3.26, 3.17, 35.29], [0.63, 1.6, 33.87], [4.15, 3.14, 33.03], [2.43, 1.6, 32.19], [5.07, 3.07, 30.75], [1.66, 1.59, 29.99], [3.36, 3.08, 28.99], [0.69, 4.72, 52.56], [4.22, 6.27, 51.61], [2.47, 4.71, 50.87], [5.06, 6.27, 49.43], [1.55, 4.71, 48.58], [3.25, 6.27, 47.74], [0.65, 4.72, 46.31], [4.16, 6.27, 45.48], [2.44, 4.71, 44.63], [5.05, 6.26, 43.2], [1.54, 4.71, 42.36], [3.26, 6.28, 41.52], [0.65, 4.72, 40.09], [4.16, 6.27, 39.25], [2.44, 4.71, 38.41], [5.05, 6.26, 36.97], [1.54, 4.71, 36.13], [3.26, 6.28, 35.29], [0.62, 4.71, 33.86], [4.15, 6.27, 33.0], [2.42, 4.65, 32.19], [0.04, 6.28, 30.72], [1.6, 4.4, 29.98], [3.02, 6.27, 29.59], [0.69, 7.83, 52.56], [4.22, 0.04, 51.61], [2.47, 7.83, 50.87], [5.06, 0.05, 49.43], [1.55, 7.83, 48.58], [3.25, 0.05, 47.74], [0.65, 7.83, 46.31], [4.16, 0.04, 45.48], [2.44, 7.82, 44.63], [5.05, 0.04, 43.2], [1.54, 7.82, 42.36], [3.26, 0.05, 41.52], [0.65, 7.83, 40.09], [4.16, 0.04, 39.25], [2.44, 7.82, 38.41], [5.05, 0.04, 36.97], [1.54, 7.82, 36.13], [3.26, 0.05, 35.29], [0.63, 7.83, 33.87], [4.16, 0.06, 33.05], [2.42, 7.88, 32.19], [5.1, 0.12, 30.81], [1.64, 8.14, 29.97], [3.46, 0.08, 29.08]], "largest_force_eV_per_A": 0.029}, "notes_on_the_results": {"warnings": ["Alone, the slab of YCrO₃ has states deep in its gap, as a face that isn't fully reconstructed does. Its bare levels, the dipole and the work may therefore be far from a real surface's, and so may the line-up where the crystals hardly bond."]}, "run_times": ["structure search with the learned potential PET-MAD and D3 (162 atoms): 409 s on 16 vCPUs (AMD EPYC).", "r²SCAN+rVV10 potentials and edges of a bulk crystal in our DFT code, 2 runs (6 to 20 atoms): 9 to 12 s each on 16 vCPUs (AMD EPYC).", "HSE06 band edges of a bulk crystal in our DFT code, 2 runs (6 to 20 atoms): 8 to 19 s each on 16 vCPUs (AMD EPYC).", "r²SCAN+rVV10 relaxation of a slab in our DFT code, 6 runs (72 to 162 atoms): 397 to 4,025 s each on 16 vCPUs (AMD EPYC, Intel Xeon).", "r²SCAN+rVV10 single point of a slab in our DFT code, 5 runs (72 to 162 atoms): 29 to 465 s each on 16 vCPUs (AMD EPYC, Intel Xeon)."]}